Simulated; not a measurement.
{"material": "P-62m SrP(10-10) on Immm LiC(101)", "family": "junctions of semiconductors and insulators", "design": {"substrate": "LiC", "film": "SrP", "fit": 1}, "method": "One abrupt interface between two stoichiometric slabs in vacuum, at 0 K, with the film strained to the substrate. Indices are on the axes of each space group's standard setting. Each crystal was relaxed beforehand in r²SCAN+rVV10 in VASP. The learned potential PET-MAD ranked its faces and endings, and with D3 chose the arrangement, and but for magnetic metals and some other magnets set the film's thinning and inner displacements and each slab's far face, which DFT holds as they are. r²SCAN+rVV10 in our DFT code (PAW, 480 eV, dipole correction) relaxed up to 6 Å on each side of the interface, and the same atoms of each slab alone, for up to three pairs of endings. The values are those of the pair with the highest work of separation less the cost of its two cuts, which is the potential's less what the bare slabs gain in DFT. Band edges are those of the unstrained bulk crystals in HSE06, plus any spin–orbit shift from r²SCAN in VASP, lined up by the atoms' potentials in each slab's middle, and followed to the interface along any field there.", "check_against_measurements": {"summary": "The valence offsets were compared with published measurements on 103 pairs, whatever face was measured, and the conduction offsets on 40, many of them derived from measured gaps. They were 0.91 and 0.93 eV off (root mean square). Half of the valence offsets were within 0.38 eV, but 19 missed by over 1 eV, and the worst by 3.9 eV. Sorted afterwards, those with a face that is said to be made neutral by a partly filled plane, or with a warning of a field, did no better than predicting no change, and those with a gap of over 6 eV were about 1.2 eV off. The work and the dipole are unchecked. About a fifth of the library was added after this comparison: most of its magnets, ordered alloys and semimetals, every crystal of over 24 atoms, and those with Pr, Nd or a noble gas.", "properties": {"valence offset": {"bar": "missed, with a mean error in a change of 0.92 eV, against a bar of 0.35 and 1.76 for predicting no change", "least_change_taken_as_resolved": "0.95 eV"}, "conduction offset": {"bar": "missed, with a mean error in a change of 0.70 eV, against a bar of 0.35 and 1.42 for predicting no change", "least_change_taken_as_resolved": "0.95 eV"}}}, "known_limit": "Our DFT code often warns that a k-mesh, which is shifted off Γ, lacks the crystal's symmetry. For 107 bulk crystals with that warning, the HSE06 gaps were within 0.1 eV of VASP's. Its effect on the slabs is untested.", "warnings": ["Nothing tests how far the two crystals would react in time, or whether this interface could be grown. Other faces, endings or oxygen contents can give very different values."], "caution": "Some of these results are doubtful; see the notes after them.", "substrate": {"formula": "LiC", "space_group": "Immm", "lattice_lengths_A": [3.582, 4.812, 5.329], "face": "(101)", "cells_in_the_ending": 1, "outer_planes_before_relaxing": "Li, C₂ at 0.7 Å, Li at 1.4 Å, Li at 3.0 Å", "on_the_relaxed_bare_face": "each element's outermost atom lies at a depth of 0.0 Å for Li and 0.5 Å for C", "hse06_gap_eV": 4.64, "r2scan_rvv10_gap_without_spin_orbit_coupling_eV": 3.68, "spin_orbit_coupling_included": false, "bare_ionisation_energy_eV": 6.39, "bare_electron_affinity_eV": 1.75}, "film": {"formula": "SrP", "space_group": "P-62m", "lattice_lengths_A": [8.055, 8.055, 6.027], "face": "(10-10)", "cells_in_the_ending": 1, "outer_planes_before_relaxing": "SrP₂, Sr at 0.4 Å, Sr₂P₂ at 2.5 Å", "on_the_relaxed_bare_face": "each element's outermost atom lies at a depth of 0.0 Å for Sr and 0.1 Å for P", "note": "The lattice lengths are the unstrained crystal's, and the bare levels the strained film's.", "hse06_gap_eV": 1.14, "r2scan_rvv10_gap_without_spin_orbit_coupling_eV": 0.73, "spin_orbit_coupling_included": true, "bare_ionisation_energy_eV": 3.18, "bare_electron_affinity_eV": 2.04}, "fit": "2 cells of SrP(10-10) on 6 of LiC(101), with [1-21-3] along [010], in 92.7 Å² and 264 atoms; the film is strained by +0.4% and −4.9% in the plane and +2.1% along its normal", "values": {"valence_offset_eV": 3.49, "conduction_offset_eV": -0.02, "work_of_separation_J_per_m2": 0.82, "shortest_distance_across_A": 2.51, "interface_dipole_eV": 0.28, "alignment": "between types I and II, as the two conduction edges are nearly level"}, "standard_errors": {}, "definitions": {"valence_offset_eV": "The film's valence edge less the substrate's.", "conduction_offset_eV": "The film's conduction edge less the substrate's.", "work_of_separation_J_per_m2": "The energy to part the interface into two relaxed slabs, with the film still strained.", "shortest_distance_across_A": "The shortest distance between an atom of the substrate and one of the film.", "interface_dipole_eV": "How far joining raises the film's levels against the substrate's, from where a common vacuum level puts them."}, "search": ["the learned potential PET-MAD, with D3's dispersion, relaxed 32 placings, and has a work of separation of 0.96 J/m² for this one", "LiC ends, before relaxing and in one cell of its face, in Li, C₂ at 0.7 Å, Li at 1.4 Å, Li at 3.0 Å", "SrP ends, before relaxing and in one cell of its face, in SrP₂, Sr at 0.4 Å, Sr₂P₂ at 2.5 Å"], "other_endings": [], "bonding": "shortest distance across 2.51 Å (P–Li, the film's atom first); contacts within 1.17 times their covalent radii and 0.7 Å of both atoms' shortest: P–Li 7.6 per nm² at 2.51–2.67 Å, Sr–C 6.5 per nm² at 2.72–3.14 Å, Sr–Li 6.5 per nm² at 2.91–3.76 Å", "structure": {"cell_A": [[-5.772, -7.701, 0.0], [6.264, -7.701, 0.0], [0.0, 0.0, 60.48]], "symbols": "Li C C Li Li C C Li Li C C Li Li C C Li Li C C Li Li C C Li Li C C Li Li C C Li Li C C Li Li C C Li Li C C Li Li C C Li Li C C Li Li C C Li Li C C Li Li C C Li Li C C Li Li C C Li Li C C Li Li C C Li Li C C Li Li C C Li Li C C Li Li C C Li Li C C Li Li C C Li Li C C Li Li C C Li Li C C Li Li C C Li Li C C Li Li C C Li Li C C Li Li C C Li Li C C Li Li C C Li Li C C Li Li C C Li Li C C Li Li C C Li Li C C Li Li C C Li Sr P P Sr Sr Sr P P Sr P P Sr Sr P P Sr Sr Sr P P Sr P P Sr Sr P P Sr Sr Sr P P Sr P P Sr Sr P P Sr Sr Sr P P Sr P P Sr Sr P P Sr Sr Sr P P Sr P P Sr Sr P P Sr Sr Sr P P Sr P P Sr Sr P P Sr Sr Sr P P Sr P P Sr Sr P P Sr Sr Sr P P Sr P P Sr", "substrate_atoms": 168, "positions_from_the_learned_potential_A": [[-0.16, -8.9, 6.54], [1.14, -10.65, 7.06], [1.89, -9.65, 7.06], [3.21, -11.42, 7.77], [1.37, -10.05, 9.32], [1.59, -7.98, 10.05], [-0.55, -10.83, 10.05], [-0.32, -8.78, 10.76], [2.97, -11.24, 12.3], [-0.82, -9.19, 13.01], [-0.07, -8.18, 13.01], [1.27, -9.98, 13.72], [-0.57, -8.59, 15.27], [0.78, -10.38, 15.98], [1.53, -9.38, 15.98], [2.87, -11.17, 16.69], [1.03, -9.79, 18.24], [1.25, -7.73, 18.96], [-0.89, -10.58, 18.96], [-0.67, -8.52, 19.67], [2.61, -10.97, 21.18], [-1.17, -8.91, 22.03], [-0.4, -7.92, 21.98], [0.9, -9.73, 22.62], [-0.91, -8.24, 24.27], [0.78, -9.78, 25.04], [1.01, -8.72, 25.68], [2.4, -11.39, 25.59], [-1.28, -5.05, 6.54], [0.01, -6.8, 7.06], [0.76, -5.8, 7.06], [2.09, -7.57, 7.77], [0.24, -6.2, 9.32], [0.46, -4.13, 10.05], [-1.67, -6.98, 10.05], [-1.45, -4.92, 10.76], [1.84, -7.39, 12.3], [-1.95, -5.33, 13.01], [-1.2, -4.33, 13.01], [0.15, -6.12, 13.72], [-1.7, -4.74, 15.27], [-0.35, -6.53, 15.98], [0.4, -5.53, 15.98], [1.75, -7.32, 16.69], [-0.1, -5.94, 18.24], [0.12, -3.88, 18.96], [-2.01, -6.73, 18.96], [-1.79, -4.67, 19.67], [1.49, -7.14, 21.2], [-2.33, -5.09, 21.83], [-1.59, -4.09, 21.91], [-0.19, -5.83, 22.55], [-2.17, -4.53, 24.0], [-0.8, -6.09, 24.87], [0.12, -5.27, 24.65], [1.66, -6.35, 25.75], [3.85, -8.9, 6.54], [-1.11, -2.95, 7.06], [-0.36, -1.95, 7.06], [0.96, -3.72, 7.77], [-0.88, -2.35, 9.32], [5.6, -7.98, 10.05], [3.47, -10.83, 10.05], [3.69, -8.78, 10.76], [0.72, -3.54, 12.3], [3.19, -9.19, 13.01], [3.94, -8.18, 13.01], [-0.98, -2.27, 13.72], [3.44, -8.59, 15.27], [-1.48, -2.68, 15.98], [-0.73, -1.68, 15.98], [0.62, -3.47, 16.69], [-1.23, -2.09, 18.24], [5.26, -7.73, 18.96], [3.13, -10.58, 18.96], [3.35, -8.52, 19.67], [0.34, -3.27, 21.21], [2.84, -8.9, 22.04], [3.66, -7.96, 22.05], [-1.38, -2.12, 22.78], [2.89, -8.38, 24.31], [4.25, -10.13, 25.11], [5.08, -9.2, 25.24], [-0.68, -3.95, 26.2], [2.73, -5.05, 6.54], [4.03, -6.8, 7.06], [-1.0, -13.5, 7.06], [6.1, -7.57, 7.77], [4.26, -6.2, 9.32], [-1.3, -11.83, 10.05], [2.34, -6.98, 10.05], [2.56, -4.92, 10.76], [5.85, -7.39, 12.3], [2.06, -5.33, 13.01], [2.81, -4.33, 13.01], [4.16, -6.12, 13.72], [2.31, -4.74, 15.27], [3.66, -6.53, 15.98], [4.41, -5.53, 15.98], [5.76, -7.32, 16.69], [3.91, -5.94, 18.24], [-1.64, -11.58, 18.96], [2.0, -6.73, 18.96], [2.22, -4.67, 19.67], [5.49, -7.17, 21.1], [1.72, -5.03, 21.85], [2.42, -4.0, 21.93], [3.7, -5.77, 22.48], [2.0, -4.19, 24.19], [3.51, -6.3, 24.7], [4.21, -5.26, 24.69], [5.32, -7.19, 23.71], [-4.17, -8.9, 6.54], [-2.87, -10.65, 7.06], [-2.12, -9.65, 7.06], [-0.8, -11.42, 7.77], [-2.64, -10.05, 9.32], [-2.42, -7.98, 10.05], [1.21, -3.13, 10.05], [-4.33, -8.78, 10.76], [-1.04, -11.24, 12.3], [0.94, -1.48, 13.01], [-4.08, -8.18, 13.01], [-2.74, -9.98, 13.72], [-4.58, -8.59, 15.27], [-3.24, -10.38, 15.98], [-2.49, -9.38, 15.98], [-1.14, -11.17, 16.69], [-2.98, -9.79, 18.24], [-2.76, -7.73, 18.96], [0.87, -2.88, 18.96], [-4.68, -8.52, 19.67], [-1.4, -10.96, 21.18], [0.49, -1.23, 22.17], [-4.48, -8.0, 21.94], [-3.07, -9.7, 22.64], [-4.85, -8.6, 24.44], [-3.04, -9.76, 24.98], [-2.67, -8.77, 25.66], [-1.4, -11.1, 25.85], [0.97, -12.75, 6.54], [-4.0, -6.8, 7.06], [-3.25, -5.8, 7.06], [-1.92, -7.57, 7.77], [-3.77, -6.2, 9.32], [2.72, -11.83, 10.05], [0.58, -14.69, 10.05], [0.8, -12.63, 10.76], [-2.17, -7.39, 12.3], [0.3, -13.04, 13.01], [1.05, -12.03, 13.01], [-3.86, -6.12, 13.72], [0.55, -12.44, 15.27], [-4.36, -6.53, 15.98], [-3.61, -5.53, 15.98], [-2.26, -7.32, 16.69], [-4.11, -5.94, 18.24], [2.37, -11.58, 18.96], [0.24, -14.43, 18.96], [0.46, -12.37, 19.67], [-2.53, -7.19, 21.18], [-0.06, -12.8, 21.88], [0.65, -11.78, 21.89], [-4.25, -5.89, 22.43], [0.29, -12.01, 24.07], [1.38, -14.14, 24.63], [2.12, -13.14, 24.55], [-2.81, -6.56, 25.66], [-0.77, -3.09, 53.94], [3.56, -8.62, 53.79], [-4.69, -8.63, 53.73], [2.37, -5.99, 53.63], [-3.52, -10.08, 51.42], [-0.61, -7.58, 51.48], [-1.82, -4.73, 51.53], [0.43, -4.75, 51.56], [2.35, -5.87, 49.31], [-2.42, -8.61, 49.09], [1.29, -8.62, 49.09], [-0.74, -3.39, 48.89], [-0.61, -7.24, 46.93], [-2.55, -4.76, 46.73], [1.17, -4.77, 46.73], [-3.54, -9.73, 46.51], [2.37, -6.2, 44.35], [-0.73, -3.7, 44.35], [4.33, -8.57, 44.35], [0.3, -0.88, 44.35], [-3.54, -9.72, 42.19], [-2.55, -4.76, 41.97], [1.17, -4.77, 41.97], [-0.61, -7.24, 41.77], [-0.73, -3.39, 39.81], [3.59, -8.61, 39.61], [-4.73, -8.62, 39.61], [2.35, -5.88, 39.39], [-3.53, -10.05, 37.23], [-0.61, -7.55, 37.23], [-1.81, -4.72, 37.23], [0.43, -4.73, 37.23], [2.35, -5.87, 35.07], [-2.42, -8.61, 34.85], [1.29, -8.62, 34.85], [-0.74, -3.39, 34.64], [-0.61, -7.24, 32.69], [-2.55, -4.76, 32.48], [1.17, -4.77, 32.48], [-3.55, -9.73, 32.24], [2.4, -6.23, 30.14], [-0.75, -3.75, 30.09], [-1.7, -8.55, 30.1], [0.55, -8.57, 30.09], [-3.66, -9.75, 27.97], [-2.59, -4.83, 27.75], [1.18, -4.83, 27.85], [-0.64, -7.26, 27.51], [-0.53, -10.79, 53.94], [-2.45, -8.62, 53.79], [1.33, -8.63, 53.73], [-3.65, -5.99, 53.63], [2.5, -10.08, 51.42], [5.41, -7.58, 51.48], [-1.57, -12.43, 51.53], [0.68, -12.45, 51.56], [-3.67, -5.87, 49.31], [3.59, -8.61, 49.09], [-4.73, -8.62, 49.09], [-0.49, -11.1, 48.89], [5.41, -7.24, 46.93], [3.47, -4.76, 46.73], [1.42, -12.47, 46.73], [2.48, -9.73, 46.51], [-3.65, -6.2, 44.35], [-0.48, -11.4, 44.35], [-1.69, -8.57, 44.35], [0.55, -8.58, 44.35], [2.48, -9.72, 42.19], [3.47, -4.76, 41.97], [1.42, -12.47, 41.97], [5.41, -7.24, 41.77], [-0.49, -11.09, 39.81], [-2.42, -8.61, 39.61], [1.29, -8.62, 39.61], [-3.66, -5.88, 39.39], [2.49, -10.05, 37.23], [5.41, -7.55, 37.23], [-1.56, -12.42, 37.23], [0.67, -12.43, 37.23], [-3.67, -5.87, 35.07], [3.59, -8.61, 34.85], [-4.73, -8.62, 34.85], [-0.49, -11.1, 34.64], [5.41, -7.24, 32.69], [3.47, -4.76, 32.48], [1.42, -12.47, 32.48], [2.49, -9.72, 32.22], [-3.69, -6.22, 30.11], [-0.47, -11.4, 30.1], [4.34, -8.54, 30.0], [0.3, -0.9, 30.1], [2.56, -9.64, 27.85], [3.42, -4.62, 27.95], [1.45, -12.3, 27.91], [5.37, -6.74, 26.92]], "relaxed_positions_A": [[-0.16, -8.9, 6.54], [1.14, -10.65, 7.06], [1.89, -9.65, 7.06], [3.21, -11.42, 7.77], [1.37, -10.05, 9.32], [1.59, -7.98, 10.05], [-0.55, -10.83, 10.05], [-0.32, -8.78, 10.76], [2.97, -11.24, 12.3], [-0.82, -9.19, 13.01], [-0.07, -8.18, 13.01], [1.27, -9.98, 13.72], [-0.57, -8.59, 15.27], [0.78, -10.38, 15.98], [1.53, -9.38, 15.98], [2.87, -11.17, 16.69], [1.03, -9.79, 18.24], [1.25, -7.73, 18.96], [-0.89, -10.58, 18.96], [-0.67, -8.52, 19.67], [2.6, -10.97, 21.22], [-1.17, -8.93, 22.0], [-0.4, -7.94, 21.96], [0.9, -9.74, 22.69], [-0.94, -8.27, 24.35], [0.79, -9.8, 24.99], [1.01, -8.76, 25.67], [2.49, -11.46, 25.71], [-1.28, -5.05, 6.54], [0.01, -6.8, 7.06], [0.76, -5.8, 7.06], [2.09, -7.57, 7.77], [0.24, -6.2, 9.32], [0.46, -4.13, 10.05], [-1.67, -6.98, 10.05], [-1.45, -4.92, 10.76], [1.84, -7.39, 12.3], [-1.95, -5.33, 13.01], [-1.2, -4.33, 13.01], [0.15, -6.12, 13.72], [-1.7, -4.74, 15.27], [-0.35, -6.53, 15.98], [0.4, -5.53, 15.98], [1.75, -7.32, 16.69], [-0.1, -5.94, 18.24], [0.12, -3.88, 18.96], [-2.01, -6.73, 18.96], [-1.79, -4.67, 19.67], [1.5, -7.14, 21.24], [-2.32, -5.1, 21.82], [-1.59, -4.09, 21.89], [-0.19, -5.85, 22.59], [-2.14, -4.54, 24.05], [-0.77, -6.16, 24.88], [0.09, -5.27, 24.65], [1.56, -6.48, 25.72], [3.85, -8.9, 6.54], [-1.11, -2.95, 7.06], [-0.36, -1.95, 7.06], [0.96, -3.72, 7.77], [-0.88, -2.35, 9.32], [5.6, -7.98, 10.05], [3.47, -10.83, 10.05], [3.69, -8.78, 10.76], [0.72, -3.54, 12.3], [3.19, -9.19, 13.01], [3.94, -8.18, 13.01], [-0.98, -2.27, 13.72], [3.44, -8.59, 15.27], [-1.48, -2.68, 15.98], [-0.73, -1.68, 15.98], [0.62, -3.47, 16.69], [-1.23, -2.09, 18.24], [5.26, -7.73, 18.96], [3.13, -10.58, 18.96], [3.35, -8.52, 19.67], [0.35, -3.28, 21.25], [2.84, -8.92, 22.02], [3.64, -7.96, 22.02], [-1.35, -2.12, 22.8], [2.9, -8.43, 24.39], [4.3, -10.16, 25.06], [5.1, -9.19, 25.13], [-0.65, -3.94, 26.27], [2.73, -5.05, 6.54], [4.03, -6.8, 7.06], [-1.0, -13.5, 7.06], [6.1, -7.57, 7.77], [4.26, -6.2, 9.32], [-1.3, -11.83, 10.05], [2.34, -6.98, 10.05], [2.56, -4.92, 10.76], [5.85, -7.39, 12.3], [2.06, -5.33, 13.01], [2.81, -4.33, 13.01], [4.16, -6.12, 13.72], [2.31, -4.74, 15.27], [3.66, -6.53, 15.98], [4.41, -5.53, 15.98], [5.76, -7.32, 16.69], [3.91, -5.94, 18.24], [-1.64, -11.58, 18.96], [2.0, -6.73, 18.96], [2.22, -4.67, 19.67], [5.49, -7.16, 21.18], [1.72, -5.06, 21.85], [2.44, -4.04, 21.92], [3.72, -5.79, 22.58], [1.99, -4.2, 24.34], [3.49, -6.33, 24.78], [4.22, -5.31, 24.79], [5.33, -7.24, 24.03], [-4.17, -8.9, 6.54], [-2.87, -10.65, 7.06], [-2.12, -9.65, 7.06], [-0.8, -11.42, 7.77], [-2.64, -10.05, 9.32], [-2.42, -7.98, 10.05], [1.21, -3.13, 10.05], [-4.33, -8.78, 10.76], [-1.04, -11.24, 12.3], [0.94, -1.48, 13.01], [-4.08, -8.18, 13.01], [-2.74, -9.98, 13.72], [-4.58, -8.59, 15.27], [-3.24, -10.38, 15.98], [-2.49, -9.38, 15.98], [-1.14, -11.17, 16.69], [-2.98, -9.79, 18.24], [-2.76, -7.73, 18.96], [0.87, -2.88, 18.96], [-4.68, -8.52, 19.67], [-1.41, -10.97, 21.22], [0.53, -1.25, 22.11], [-4.45, -8.01, 21.92], [-3.06, -9.74, 22.69], [-4.81, -8.61, 24.54], [-3.0, -9.77, 24.94], [-2.69, -8.82, 25.7], [-1.34, -11.15, 25.98], [0.97, -12.75, 6.54], [-4.0, -6.8, 7.06], [-3.25, -5.8, 7.06], [-1.92, -7.57, 7.77], [-3.77, -6.2, 9.32], [2.72, -11.83, 10.05], [0.58, -14.69, 10.05], [0.8, -12.63, 10.76], [-2.17, -7.39, 12.3], [0.3, -13.04, 13.01], [1.05, -12.03, 13.01], [-3.86, -6.12, 13.72], [0.55, -12.44, 15.27], [-4.36, -6.53, 15.98], [-3.61, -5.53, 15.98], [-2.26, -7.32, 16.69], [-4.11, -5.94, 18.24], [2.37, -11.58, 18.96], [0.24, -14.43, 18.96], [0.46, -12.37, 19.67], [-2.52, -7.19, 21.22], [-0.06, -12.8, 21.88], [0.66, -11.78, 21.89], [-4.24, -5.91, 22.48], [0.31, -12.03, 24.17], [1.44, -14.14, 24.68], [2.19, -13.16, 24.56], [-2.78, -6.59, 25.76], [-0.76, -3.01, 53.99], [3.58, -8.54, 53.84], [-4.68, -8.55, 53.78], [2.38, -5.91, 53.68], [-3.51, -10.0, 51.47], [-0.6, -7.5, 51.53], [-1.81, -4.65, 51.58], [0.44, -4.67, 51.6], [2.36, -5.8, 49.36], [-2.41, -8.53, 49.14], [1.3, -8.54, 49.14], [-0.72, -3.32, 48.94], [-0.6, -7.16, 46.98], [-2.54, -4.68, 46.78], [1.18, -4.69, 46.78], [-3.53, -9.65, 46.56], [2.38, -6.12, 44.4], [-0.72, -3.62, 44.4], [4.34, -8.49, 44.4], [0.31, -0.8, 44.4], [-3.53, -9.65, 42.24], [-2.54, -4.68, 42.02], [1.18, -4.69, 42.02], [-0.6, -7.17, 41.82], [-0.72, -3.31, 39.86], [3.6, -8.53, 39.66], [-4.71, -8.54, 39.65], [2.36, -5.8, 39.43], [-3.51, -9.97, 37.27], [-0.6, -7.48, 37.27], [-1.8, -4.64, 37.28], [0.44, -4.65, 37.27], [2.36, -5.8, 35.11], [-2.41, -8.53, 34.89], [1.3, -8.54, 34.89], [-0.72, -3.32, 34.69], [-0.6, -7.16, 32.73], [-2.54, -4.68, 32.53], [1.18, -4.69, 32.53], [-3.54, -9.65, 32.3], [2.41, -6.16, 30.21], [-0.74, -3.7, 30.12], [-1.68, -8.5, 30.16], [0.57, -8.52, 30.15], [-3.6, -9.73, 28.09], [-2.56, -4.84, 27.76], [1.3, -4.86, 27.77], [-0.61, -7.21, 27.65], [-0.52, -10.71, 53.99], [-2.44, -8.54, 53.84], [1.34, -8.55, 53.78], [-3.64, -5.91, 53.68], [2.51, -10.0, 51.47], [5.42, -7.5, 51.53], [-1.56, -12.35, 51.58], [0.69, -12.38, 51.6], [-3.65, -5.8, 49.36], [3.61, -8.53, 49.14], [-4.71, -8.54, 49.14], [-0.48, -11.02, 48.94], [5.42, -7.16, 46.98], [3.48, -4.68, 46.78], [1.43, -12.39, 46.78], [2.49, -9.65, 46.56], [-3.64, -6.12, 44.4], [-0.47, -11.33, 44.4], [-1.67, -8.49, 44.4], [0.56, -8.51, 44.4], [2.49, -9.65, 42.24], [3.48, -4.68, 42.02], [1.43, -12.39, 42.02], [5.42, -7.17, 41.82], [-0.48, -11.02, 39.86], [-2.41, -8.53, 39.66], [1.3, -8.54, 39.65], [-3.65, -5.8, 39.43], [2.5, -9.97, 37.27], [5.42, -7.48, 37.27], [-1.55, -12.34, 37.28], [0.68, -12.36, 37.27], [-3.65, -5.8, 35.11], [3.61, -8.53, 34.89], [-4.71, -8.54, 34.89], [-0.48, -11.02, 34.69], [5.42, -7.16, 32.73], [3.48, -4.68, 32.53], [1.43, -12.39, 32.53], [2.5, -9.65, 32.29], [-3.67, -6.17, 30.18], [-0.44, -11.32, 30.22], [4.33, -8.5, 30.03], [0.28, -0.83, 30.05], [2.5, -9.62, 27.96], [3.53, -4.55, 28.04], [1.45, -12.29, 27.94], [5.36, -6.8, 27.25]], "largest_force_eV_per_A": 0.064}, "notes_on_the_results": {"warnings": ["Alone, the slab of SrP has states deep in its gap, as a face that isn't fully reconstructed does. Its bare levels, the dipole and the work may therefore be far from a real surface's, and so may the line-up where the crystals hardly bond.", "The joined cell has rearranged, moving an atom of Li in LiC by 1.6 Å, and another search could end elsewhere."]}, "run_times": ["structure search with the learned potential PET-MAD and D3 (264 atoms): 1,125 s on 16 vCPUs (AMD EPYC).", "r²SCAN+rVV10 potentials and edges of a bulk crystal in our DFT code, 2 runs (4 to 12 atoms): 5 to 7 s each on 16 vCPUs (AMD EPYC).", "HSE06 band edges of a bulk crystal in our DFT code, 2 runs (4 to 12 atoms): 4 to 15 s each on 16 vCPUs (AMD EPYC).", "r²SCAN+rVV10 relaxation of a slab in our DFT code, 3 runs (96 to 264 atoms): 49 to 892 s each on 16 vCPUs (AMD EPYC).", "r²SCAN+rVV10 single point of a slab in our DFT code, 3 runs (96 to 264 atoms): 23 to 227 s each on 16 vCPUs (AMD EPYC)."]}